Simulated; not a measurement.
{"formula": "Pt9Ag3B5", "space_group": "P-62m", "property": "plasma frequency and Fermi velocity", "method": {"name": "r²SCAN", "program": "The DFT code and BoltzTraP2 26.3.1", "known_error": "In our tests on 28 metals, its plasma frequencies missed the measured ones by 13% in the median and were mostly too high, most of all in the magnets Fe and FeSn, at 1.7 and 2.6 times the measured."}, "notes": ["BoltzTraP2 interpolated the bands from 552 irreducible k-points. The sums over the Fermi surface are at 300 K, without spin–orbit coupling. The plasma frequency is Drude's, unscreened. All electrons are taken to have one mean free path λ, which isn't calculated. Correlations that make electrons heavier are left out."], "structure": {"cell": {"a": 9.462, "c": 2.864}, "sites": [["Pt", "3f", 0.1701, 0, 0], ["Pt", "6k", 0.2028, 0.7435, 0.5], ["Ag", "3f", 0.4599, 0, 0], ["B", "2c", "1/3", "2/3", 0], ["B", "3g", 0.8026, 0, 0.5]], "relaxed_in": "r²SCAN", "starting_structure": "a guess, made by putting other elements into another crystal's structure, and relaxing or resizing it with learned potentials"}, "values": {"plasma_frequency_eV": 3.66, "rms_fermi_velocity_1e5_m_per_s": 5.68, "resistivity_times_mean_free_path_1e-16_ohm_m2": 22.0, "lowest_plasma_frequency_eV": 2.38, "highest_plasma_frequency_eV": 5.37, "resistivity_times_mean_free_path_along_best_axis_1e-16_ohm_m2": 10.2, "resistivity_times_mean_free_path_along_worst_axis_1e-16_ohm_m2": 52.1}, "ground_state": {"method": "r²SCAN", "program": "dft", "energy_above_hull_meV_per_atom": 78, "magnetic_order": "none"}, "notes_on_the_results": {"notes": ["The plasma frequency is 2.38 eV in the ab plane and 5.37 along c, with a root mean square of 3.66. On their own k-mesh, these sums have 0.21 states per eV and atom at the Fermi level.", "The resistivity times λ is 52.1 × 10⁻¹⁶ Ω m² in the ab plane and 10.2 along c, with a harmonic mean of 22.0."]}, "run_times": {"this_property": ["r²SCAN single point with band energies, 7 runs (17 atoms, 350 k-points): from 11 s (bands at 45 k-points) to 99 s (bands at 320 k-points) on 16 vCPUs, summing to 6.5 min.", "BoltzTraP2, band interpolation and Boltzmann transport, 4 runs (17 atoms): from 3 s (10 bands, 45 irreducible k-points) to 5 s (10 bands, 552 irreducible k-points) on 4 vCPUs (AMD EPYC), summing to 14 s.", "Together these used 1.8 vCPU-hours."]}}